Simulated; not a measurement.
{"material": "amorphous Si₆₄Ta₂₇Ti₉ oxynitride with 22% N", "family": "silicate, aluminate and oxynitride glasses", "design": {"Al": 0, "Mg": 0, "Sr": 0, "La": 0, "Y": 0, "Sc": 0, "Ta": 27, "Ti": 9, "nitrogen": 22}, "nominal_atomic_percent": {"Si": 21.89, "Ta": 9.24, "Ti": 3.08, "O": 51.32, "N": 14.47}, "method": "One small cell of this glass, which a learned potential quenched from the melt. r²SCAN in the DFT code relaxed the atoms without spin, in a cell whose volume the potential had set, and HSE06 was run on the result. A gap lies between a cell's highest filled and lowest empty levels at Γ, so tail and defect states count. The formation energy is from the elements' crystals and O₂ and N₂ molecules, with no correction. The quench is many orders of magnitude faster than any real melt's, and the glass has no hydrogen or pores, so a deposited film may be denser or lighter. This composition may crystallise, unmix or lose nitrogen when it is really melted.", "check_against_measurements": "None of these values has been checked against measurements.", "atoms_in_the_cell": {"N": 12, "O": 42, "Si": 18, "Ta": 8, "Ti": 2}, "shows_crystalline_order": false, "formation_energy_ev_per_atom": -2.471, "r2scan_gap_ev": 2.466, "hse06_gap_ev": 3.418, "relaxation": {"converged": true, "steps": 10, "energy_change_ev": -0.246, "largest_force_left_ev_per_angstrom": 0.025}, "structure_from_the_learned_potential": {"cubic_cell_side_angstrom": 10.607, "positions_angstrom": {"N": [[5.806, 7.456, 7.195], [1.186, 8.652, 7.26], [1.507, 0.477, 2.551], [6.272, 3.041, 1.608], [1.5, 3.294, 3.35], [7.187, 2.947, 4.085], [3.245, 8.758, 2.674], [0.446, 5.814, 7.209], [8.203, 3.444, 7.031], [7.871, 4.847, 0.388], [8.2, 0.881, 8.427], [6.159, 8.069, 4.379]], "O": [[10.463, 1.592, 4.447], [0.795, 9.649, 4.754], [3.675, 2.328, 2.791], [9.495, 3.586, 2.75], [5.069, 0.681, 4.909], [3.357, 9.363, 5.363], [3.452, 1.574, 6.749], [1.97, 4.895, 9.949], [4.216, 4.017, 0.385], [9.826, 4.098, 9.149], [2.015, 2.573, 0.749], [4.044, 8.756, 8.822], [9.478, 9.121, 8.662], [5.301, 4.722, 6.82], [8.626, 10.036, 0.24], [10.486, 5.863, 0.479], [9.042, 6.529, 9.004], [10.226, 4.032, 5.282], [2.461, 4.673, 5.665], [7.082, 5.693, 2.978], [0.972, 2.626, 7.378], [0.465, 8.706, 1.766], [1.961, 0.358, 8.493], [6.127, 2.082, 6.812], [3.463, 5.825, 3.209], [2.275, 9.687, 0.213], [9.447, 10.312, 3.072], [5.355, 10.246, 7.238], [6.796, 9.198, 9.125], [3.053, 2.742, 8.993], [8.505, 7.794, 6.399], [2.554, 6.755, 1.025], [1.198, 7.508, 9.558], [5.516, 0.132, 2.687], [5.414, 5.62, 9.256], [4.849, 3.472, 4.582], [3.3, 6.273, 7.542], [7.876, 8.05, 2.166], [1.956, 7.169, 5.325], [6.51, 2.898, 9.185], [7.256, 5.763, 5.52], [5.243, 7.247, 1.939]], "Si": [[1.394, 6.26, 10.598], [2.309, 1.827, 7.898], [7.416, 2.203, 7.977], [4.939, 0.988, 6.494], [1.83, 8.773, 5.669], [8.23, 10.055, 9.226], [10.499, 3.157, 3.954], [0.241, 0.194, 3.746], [3.614, 7.134, 2.19], [2.816, 3.579, 10.342], [2.026, 6.03, 6.514], [2.117, 2.069, 2.287], [6.631, 7.245, 2.851], [9.262, 5.313, 10.098], [5.551, 8.898, 8.132], [4.932, 6.01, 7.733], [1.9, 9.539, 1.794], [6.963, 7.333, 5.888]], "Ta": [[6.737, 3.945, 5.735], [5.667, 2.065, 3.166], [2.2, 9.125, 8.969], [6.099, 4.171, 10.437], [3.167, 4.165, 4.026], [9.966, 7.587, 7.675], [10.205, 3.95, 7.237], [4.709, 9.491, 3.94]], "Ti": [[7.75, 4.099, 2.361], [9.246, 9.17, 1.692]]}}, "structure_relaxed_by_dft": {"cubic_cell_side_angstrom": 10.607, "positions_angstrom": {"N": [[5.787, 7.455, 7.168], [1.207, 8.639, 7.276], [1.537, 0.461, 2.559], [6.279, 3.044, 1.595], [1.516, 3.274, 3.344], [7.205, 2.943, 4.059], [3.238, 8.74, 2.701], [0.426, 5.797, 7.183], [8.193, 3.455, 7.036], [7.844, 4.887, 0.381], [8.11, 0.908, 8.541], [6.171, 8.04, 4.374]], "O": [[10.46, 1.575, 4.432], [0.786, 9.632, 4.748], [3.697, 2.35, 2.787], [9.512, 3.569, 2.743], [5.05, 0.642, 4.911], [3.355, 9.359, 5.386], [3.466, 1.634, 6.741], [1.937, 4.895, 9.986], [4.198, 4.087, 0.446], [9.807, 4.139, 9.141], [2.04, 2.543, 0.74], [4.048, 8.708, 8.814], [9.434, 9.176, 8.599], [5.289, 4.729, 6.775], [8.644, 9.969, 0.254], [10.463, 5.902, 0.487], [9.043, 6.555, 8.989], [10.244, 3.982, 5.299], [2.458, 4.678, 5.631], [7.038, 5.655, 2.983], [0.996, 2.633, 7.429], [0.474, 8.696, 1.779], [2.069, 0.379, 8.498], [6.127, 2.082, 6.795], [3.492, 5.805, 3.205], [2.301, 9.66, 0.229], [9.447, 10.313, 3.048], [5.325, 10.265, 7.281], [6.79, 9.152, 9.12], [3.105, 2.793, 9.005], [8.488, 7.791, 6.393], [2.538, 6.762, 1.043], [1.208, 7.514, 9.551], [5.537, 0.084, 2.708], [5.374, 5.631, 9.216], [4.885, 3.464, 4.545], [3.275, 6.254, 7.502], [7.893, 7.977, 2.178], [1.926, 7.173, 5.294], [6.469, 2.989, 9.16], [7.269, 5.758, 5.509], [5.241, 7.239, 1.927]], "Si": [[1.374, 6.28, 10.606], [2.359, 1.865, 7.922], [7.393, 2.225, 7.989], [4.93, 0.992, 6.489], [1.831, 8.774, 5.671], [8.192, 10.061, 9.265], [10.507, 3.145, 3.955], [0.247, 0.181, 3.735], [3.615, 7.121, 2.194], [2.826, 3.603, 10.378], [1.992, 6.038, 6.487], [2.144, 2.056, 2.281], [6.631, 7.21, 2.841], [9.247, 5.339, 10.112], [5.549, 8.894, 8.122], [4.903, 5.999, 7.694], [1.907, 9.514, 1.801], [6.951, 7.329, 5.874]], "Ta": [[6.759, 3.953, 5.742], [5.709, 2.086, 3.14], [2.228, 9.14, 8.967], [6.079, 4.232, 10.426], [3.175, 4.148, 4.019], [9.937, 7.626, 7.691], [10.236, 3.962, 7.256], [4.721, 9.486, 3.954]], "Ti": [[7.769, 4.078, 2.373], [9.25, 9.125, 1.714]]}}, "run_times": ["a learned potential's quench at 7 K/ps in LAMMPS, 4 melts to a run, 4 runs (398 to 403 atoms): 2,682 to 3,798 s each on 4 vCPUs (AMD EPYC, Intel Xeon).", "a learned potential's quench of 6 small cells in LAMMPS (82 atoms): 193 s on 4 vCPUs (AMD EPYC).", "r²SCAN relaxation, 6 runs (76 to 82 atoms): 38 to 126 s each on 16 vCPUs (AMD EPYC, Intel Xeon).", "r²SCAN single point, 6 runs (76 to 82 atoms): 7 to 18 s each on 16 vCPUs (AMD EPYC, Intel Xeon).", "HSE06 single point, 6 runs (76 to 82 atoms): 14 to 21 s each on 16 vCPUs (AMD EPYC, Intel Xeon)."]}